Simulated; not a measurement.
{"formula": "Cu3Co3Te8", "space_group": "R-3m", "property": "plasma frequency and Fermi velocity", "method": {"name": "r²SCAN", "program": "The DFT code and BoltzTraP2 26.3.1", "known_error": "In our tests on 28 metals, its plasma frequencies missed the measured ones by 13% in the median and were mostly too high, most of all in the magnets Fe and FeSn, at 1.7 and 2.6 times the measured."}, "notes": ["BoltzTraP2 interpolated the bands from 85 irreducible k-points. The sums over the Fermi surface are at 300 K, without spin–orbit coupling. The plasma frequency is Drude's, unscreened. All electrons are taken to have one mean free path λ, which isn't calculated. Correlations that make electrons heavier are left out."], "structure": {"cell": {"a": 7.581, "c": 18.922}, "sites": [["Cu", "3a", 0, 0, 0], ["Cu", "6c", 0, 0, 0.374], ["Co", "9d", 0.5, 0, 0.5], ["Te", "6c", 0, 0, 0.2379], ["Te", "18h", 0.1538, 0.8462, 0.091]], "relaxed_in": "r²SCAN", "starting_structure": "a guess, made by putting other elements into a known structure and scaling its cell"}, "values": {"plasma_frequency_eV": 3.13, "rms_fermi_velocity_1e5_m_per_s": 4.65, "resistivity_times_mean_free_path_1e-16_ohm_m2": 24.6, "lowest_plasma_frequency_eV": 3.05, "highest_plasma_frequency_eV": 3.18, "resistivity_times_mean_free_path_along_best_axis_1e-16_ohm_m2": 23.0, "resistivity_times_mean_free_path_along_worst_axis_1e-16_ohm_m2": 28.5}, "ground_state": {"method": "r²SCAN", "program": "dft", "energy_above_hull_meV_per_atom": 28, "magnetic_order": "none"}, "notes_on_the_results": {"notes": ["The plasma frequency is 3.18 eV in the ab plane and 3.05 along c, with a root mean square of 3.13. On their own k-mesh, these sums have 0.39 states per eV and atom at the Fermi level.", "The resistivity times λ is 23.0 × 10⁻¹⁶ Ω m² in the ab plane and 28.5 along c, with a harmonic mean of 24.6."]}, "run_times": {"this_property": ["r²SCAN single point with band energies, 3 runs (14 atoms, 196 k-points): from 13 s (bands at 32 k-points) to 93 s (bands at 320 k-points) on 16 vCPUs (Intel Xeon), summing to 2.1 min.", "BoltzTraP2, band interpolation and Boltzmann transport, 2 runs (14 atoms, 6 bands): 4 s (32 irreducible k-points) and 4 s (85 irreducible k-points) on 4 vCPUs (Intel Xeon).", "Together these used 34 vCPU-minutes."]}}